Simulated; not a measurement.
{"formula": "BaZnP14", "space_group": "Pnma", "property": "Bader charges", "method": {"name": "r²SCAN, with Bader's analysis of the density", "program": "our DFT code", "known_error": "In our tests on over 100 crystals, our DFT code's and VASP's mean charges of an element differed by 0.01 e in the median, and by about 0.3 e at most, in perchlorates, where our DFT code's match a calculation with all the electrons."}, "notes": ["Sites are numbered by element in the order of the structure's list, and are given only where an element's atoms differ by 0.05 e or more.", "A Bader charge is not an oxidation state: in a salt it's usually smaller, and in an alloy it also counts how the atoms share the space.", "Our own script averages the atoms' charges, and gives any maximum of the density on a bond between two like atoms of a non-metal or metalloid to those atoms.", "The remaining notes are on the crystal's structure and ground state.", "The gap in r²SCAN is typically 20 to 30% too narrow, by our tests."], "structure": {"cell": {"a": 12.917, "b": 9.882, "c": 10.828}, "sites": [["Ba", "4c", 0.206, 0.25, 0.056], ["Zn", "4c", 0.3248, 0.25, 0.4938], ["P", "4c", 0.0636, 0.25, 0.7225], ["P", "4c", 0.1797, 0.25, 0.3519], ["P", "4c", 0.4218, 0.25, 0.8932], ["P", "4c", 0.4707, 0.25, 0.3487], ["P", "8d", 0.033, 0.0782, 0.8493], ["P", "8d", 0.0651, 0.5873, 0.7158], ["P", "8d", 0.0786, 0.0804, 0.4111], ["P", "8d", 0.1344, 0.5593, 0.1259], ["P", "8d", 0.1719, 0.5802, 0.3211]], "relaxed_in": "r²SCAN", "starting_structure": "a guess, made by putting other elements into another crystal's structure, and relaxing or resizing it with learned potentials"}, "values": {"mean_charges_e": {"Ba": 1.43, "Zn": 0.67, "P": -0.15}, "charges_of_unlike_sites_e": {"P1": -0.02, "P2": -0.37, "P3": -0.13, "P4": -0.34, "P5": -0.08, "P6": -0.09, "P7": -0.02, "P8": -0.31, "P9": -0.12}, "mean_basin_volumes_Å3": {"Ba": 26.8, "Zn": 15.7, "P": 21.6}}, "ground_state": {"method": "r²SCAN", "program": "our DFT code", "energy_above_hull_meV_per_atom": 0, "magnetic_order": "none"}, "run_times": {"this_property": ["Our DFT code, r²SCAN single point with Bader charges (64 atoms, 36 k-points): 55 s on 16 vCPUs (AMD EPYC)."]}}